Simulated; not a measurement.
{"formula": "Sc4BiP2", "space_group": "Cmcm", "property": "Bader charges", "method": {"name": "r²SCAN, with Bader's analysis of the density", "program": "our DFT code", "known_error": "In our tests on over 100 crystals, our DFT code's and VASP's mean charges of an element differed by 0.01 e in the median, and by about 0.3 e at most, in perchlorates, where our DFT code's match a calculation with all the electrons."}, "notes": ["Sites are numbered by element in the order of the structure's list, and are given only where an element's atoms differ by 0.05 e or more.", "A Bader charge is not an oxidation state: in a salt it's usually smaller, and in an alloy it also counts how the atoms share the space.", "Our own script averages the atoms' charges, and gives any maximum of the density on a bond between two like atoms of a non-metal or metalloid to those atoms.", "Electrons between the atoms, as in an electride, count as an atom's unless the density has a maximum there.", "The values leave out spin–orbit coupling."], "values": {"mean_charges_e": {"Sc": 1.45, "Bi": -1.73, "P": -2.03}, "charges_of_unlike_sites_e": {"Sc1": 1.64, "Sc2": 1.42, "Sc3": 1.37}, "mean_basin_volumes_Å3": {"Sc": 13.3, "Bi": 41.3, "P": 29.2}}, "structure": {"cell": {"a": 3.89, "b": 12.374, "c": 12.704}, "sites": [["Sc", "4a", 0, 0, 0], ["Sc", "4c", 0, 0.4275, 0.25], ["Sc", "8f", 0, 0.2601, 0.6153], ["Bi", "4c", 0, 0.1085, 0.25], ["P", "8f", 0, 0.3675, 0.0568]], "relaxed_in": "r²SCAN", "starting_structure": "a guess, made by putting other elements into another crystal's structure, and relaxing or resizing it with learned potentials"}, "ground_state": {"method": "r²SCAN", "program": "our DFT code", "energy_above_hull_meV_per_atom": 9, "magnetic_order": "none"}, "run_times": {"this_property": ["Our DFT code, r²SCAN single point with Bader charges (14 atoms, 324 k-points): 14 s on 16 vCPUs (AMD EPYC)."]}}